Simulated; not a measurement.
{"reaction": "Ir(Me-amd)(CO) + H2 → IrH2(Me-amd)(CO)", "what": "Oxidative addition in the gas: the metal inserts into the H–H bond of H2.", "abbreviations": {"Me-amd": "N,N'-dimethylacetamidinate, C4H9N2"}, "about": "One reaction of two uncharged molecules in the gas. The first is a precursor for atomic layer or chemical vapour deposition, a fragment of one or the product of its earlier exchanges, and the other a co-reactant, etchant, by-product or radical that it may meet. Such reactions run where doses overlap, and are only analogues of those on a surface. The reaction was listed by rule, so the same pair may react faster in another way, and its molecules may never have been made. Each is taken as a monomer, though some, such as BH3 and many of Al's, dimerise. Formulas show which atoms are joined, and no multiple bonds.", "method": {"program": "PySCF 2.15.1, in Gaussian basis sets with density fitting. Elements beyond Kr have scalar-relativistic core potentials, and lighter ones no relativity.", "search": "The learned potential OrbMol-v2 searched each molecule's shapes, conformers and spins. It sought the path from random guesses with the bonds half made, and by drawing the free molecules together, and followed each saddle down on both sides. Isomers of one complex are taken to interconvert freely.", "structures": "The lowest few forms of each molecule and the lowest path's saddles were relaxed in ωB97X-D3(BJ), in def2-TZVP with def2-SVP on C and H. So were that path's intermediates, and the reactants' complex and the deepest one where the potential binds them by over 34 kJ/mol, in one whole spin. That functional also gave the harmonic vibrations (by finite differences), the dipoles, the Mayer bond orders and the Hirshfeld charges, whose free atoms are spherical, spin-restricted Hartree–Fock ones.", "energies": "Single points on those structures in def2-TZVPD, with no counterpoise correction. ωB97M-V is the main method, and each molecule has the spin that is lowest in it. Open shells are unrestricted, and so is a singlet saddle, pair's complex or molecule with a partly filled d shell, where ωB97X-D3(BJ) finds that lower. Those states were tested for stability only in that functional, from which the others start. The d⁰ molecules of Cr, Ru and Os were tested too, unless a doubt says otherwise, but are taken as open shells only where all four functionals prefer that by 8 kJ/mol or more, since exact exchange favours it. Other singlet molecules are restricted and untested. r²SCAN has no exact exchange, and usually puts barriers too low. Spin–orbit coupling is left out, but for the levels of free O, OH and halogen atoms, which are from separate first-order PBE0 runs in our DFT code.", "CCSD(T)": "On restricted Hartree–Fock orbitals with a frozen core, in def2-TZVPP, plus MP2's change on going to def2-QZVPP. It isn't extrapolated to a complete basis. Transition metals' outer s and p shells, and the d shells of Ga to Br and In to I, are correlated in these valence bases with no counterpoise correction, which overbinds their saddles and complexes (by up to 26 kJ/mol, or 39%, in a few tests in MP2).", "thermal_terms": "Ideal gases at 1 bar, of rigid rotors with unscaled harmonic vibrations, each in one conformer. The entropy of modes under about 100 cm⁻¹ is damped by Grimme's formula. All the methods share these terms.", "rates": "Transition-state theory from the free reactants over each saddle, with Eckart's tunnelling. That is in series with their meeting, as hard spheres 5 Å across, and with the products' parting, by detailed balance with such a meeting (or for a single product, with its falling apart at kT/h). They're forward rates, in the limit of high pressure, with any complex in a steady state. An error of 10 kJ/mol changes one eightfold at 300 °C. The shared entropies' error can be tenfold too, and isn't in the spread."}, "known_errors": ["Against measurements on small molecules, ωB97M-V missed three of our five marks. Its reaction enthalpies are off by 7 kJ/mol on average (8%) in 27 cases with no transition metal, which passed, and by 20 (24%) in 14 with one, which missed. Its 16 rates of abstraction are off threefold on average, which passed. Its 12 other rates are off twentyfold, and their changes between like cases by 106%, which missed. The worst are its only two of transition metals: Ti(NMe2)4 with NH3 is ten million times too slow, for no known reason, and Fe(CO)4 with H2, which changes spin, 20,000 times too fast. Its 20 activation energies are off by 7 kJ/mol (42%), which missed. In that order CCSD(T), which lacks that Ti case, is off by 6%, 16%, elevenfold, eightfold and 21%. Four more cases have no calculated rate. Nearly all the rates are of silanes and germanes, and none is of Mo, W, Ru, Rh or Ir, nor of an exchange between centres, a silylation, an addition to an oxo or a transfer of O.", "In 47 random cases with a rate, most of them small, a separate search from other random starts gave one over ten times higher in 1 (2%), by 300,000 times, and over ten times lower in 2.", "DFT refines only the potential's lowest saddle for a stage, unless that fails. "], "molecules": {"Ir(Me-amd)(CO)": {"spin": "singlet", "charges_e": ["Ir +0.06"], "dipole_D": 4.71, "symmetry_number": 1}, "H2": {"spin": "singlet", "reacting_bonds": ["H–H 0.76 Å, order 1.00"], "dipole_D": 0.0, "symmetry_number": 2}, "IrH2(Me-amd)(CO)": {"spin": "singlet", "reacting_bonds": ["Ir–H 1.56 Å, order 0.91", "Ir–H 1.56 Å, order 0.92"], "charges_e": ["Ir +0.11"], "dipole_D": 4.6, "symmetry_number": 1}}, "the_parted_bond_in_the_product": "H–H 1.63 Å, order 0.08", "reaction_enthalpy_at_298_K_kJ_mol": {"ωB97M-V": -182.0, "PW6B95-D3(BJ)": -167.4, "PBE0-D3(BJ)": -184.1, "r²SCAN-D4": -186.8, "CCSD(T)": -188.5, "range": "21.1 kJ/mol, 12% of their mean size", "signs": "agree"}, "of_which_zero_point_kJ_mol": 17.8, "reaction_entropy_at_298_K_J_mol_K": -121.8, "ωB97M-V_reaction_free_energy_at_1_bar_kJ_mol": {"100 °C": -136.4, "200 °C": -123.8, "300 °C": -111.1, "400 °C": -98.4}, "paths": [{"whole_spin": "singlet", "tries": 88, "path": "The lowest found. A lower one may exist.", "stages": [{"no_barrier": "On the potential the free reactants can fall together with no barrier into an intermediate, which in DFT relaxes on to a form of the product. ωB97X-D3(BJ) single points at 24 places on that approach, from +5 to -178 kJ/mol over those molecules in their lowest spins, show none over 4 kJ/mol, though one between two of them wouldn't show, and that functional and basis tend to bind more than ωB97M-V does."}]}], "rates": {"no_saddle": "The methods enter only by the reaction's free energy, so their agreement says nothing of the rate's error.", "°C": [100, 200, 300, 400], "log10_rate_constant_cm3_per_molecule_and_s": {"hard spheres": [-8.8, -8.8, -8.7, -8.7]}, "ωB97M-V_log10_chance_per_collision": [0.0, 0.0, 0.0, 0.0], "ωB97M-V_limited_at_300_°C_by": "the reactants' meeting, so this is only a ceiling, and the need to line up can make the real rate far lower"}, "doubts": ["A single product has to lose its energy in collisions, so at a reactor's low pressure the rate can be far lower, or the product may fall apart in another way."], "run_times": ["search over shapes, conformers and spins, with the learned potential OrbMol-v2, 3 runs (2 to 20 atoms): 12 to 139 s each on 4 vCPUs (AMD EPYC, Intel Xeon).", "ωB97X-D3(BJ) relaxations and vibrations, and single points in four functionals, in PySCF, 2 runs (18 to 20 atoms): 2,164 to 2,534 s each on 8 vCPUs (AMD EPYC).", "ωB97X-D3(BJ) relaxations and vibrations, and single points in four functionals, in PySCF (2 atoms): 8 s on 4 vCPUs (AMD EPYC).", "search for a reaction's path, with the learned potential OrbMol-v2 (20 atoms): 465 s on 16 vCPUs (Intel Xeon).", "ωB97X-D3(BJ) single points along a path, in PySCF (20 atoms): 597 s on 8 vCPUs (AMD EPYC).", "ωB97X-D3(BJ) saddle search and vibrations, and single points in four functionals, in PySCF (20 atoms): 8,376 s on 8 vCPUs (Intel Xeon).", "ωB97X-D3(BJ) relaxation of a complex, its vibrations, and single points in four functionals, in PySCF (20 atoms): 1,852 s on 8 vCPUs (Intel Xeon).", "CCSD(T) in a triple-zeta basis, and MP2 in that and a quadruple-zeta one, in PySCF, 3 runs (18 to 20 atoms): 6,439 to 8,783 s each on 32 vCPUs (AMD EPYC).", "CCSD(T) in a triple-zeta basis, and MP2 in that and a quadruple-zeta one, in PySCF (2 atoms): 4 s on 4 vCPUs (AMD EPYC)."]}